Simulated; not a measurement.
{"series": "Adsorption of the hydrogen halides on α-cristobalite SiO₂(101) with 4.9 NH₂ per nm²", "what_changes": "the halogen", "about": "These values are gathered from the members' own records, and the series may have further members that aren't given here. A pair of members is compared in the methods that have both. The methods disagree on it if two put it in opposite orders, each by more than any stated margin, and it's otherwise too close to tell if one is within that margin. Signs are counted likewise. A percentage is null where the mean size is within the margin. Agreement between methods doesn't show that they're right.", "quantities": [{"quantity": "adsorption energy, in eV", "methods_and_checks": ["Plane-wave PAW DFT, with one adsorbate in a periodic slab's cell. A learned potential proposed the poses, r²SCAN+rVV10 relaxed the best, and the other functionals took its lowest structure, which they relaxed again on metals and left as it was elsewhere, so another form may be lower in them. Each value is for the lowest structure found in which the adsorbate stays whole, counted from the clean slab and the free adsorbate, and is negative for binding. A member that reacted in every start, or in effect in its lowest structure, is missing. Reactions weren't searched for and no barrier was calculated, so a member with no remark on a lower product may be only metastable too. Members can also differ in their cell, as each one's coverage shows, and unlike surfaces in their slab's thickness and in how fully they're ended."], "members": [{"member": "HF", "note": "0.6 per nm²; hydrogen-bonded; counted from a metastable form of the clean slab; its class is unchecked against measurements", "r²SCAN+rVV10": -0.74, "rev-vdW-DF2": -0.66, "RPBE-D3": -0.6, "HSE06-D3": -0.67, "ωB97M-V": -0.61}, {"member": "HCl", "note": "0.6 per nm²; hydrogen-bonded; counted from a metastable form of the clean slab; the search also met a lower product of a reaction, at -0.78 eV in r²SCAN+rVV10; its class is unchecked against measurements", "r²SCAN+rVV10": -0.45, "rev-vdW-DF2": -0.41, "RPBE-D3": -0.42, "HSE06-D3": -0.44, "ωB97M-V": -0.41}, {"member": "HBr", "note": "0.6 per nm²; hydrogen-bonded; counted from a metastable form of the clean slab; the search also met a lower product of a reaction, at -0.97 eV in r²SCAN+rVV10; its class is unchecked against measurements", "r²SCAN+rVV10": -0.43, "rev-vdW-DF2": -0.39, "RPBE-D3": -0.42, "HSE06-D3": -0.45, "ωB97M-V": -0.39}], "agreement": {"margin": 0.05, "all methods": {"on_each_member's_sign": {"agree": 3, "disagree": 0}, "on_each_pair's_order": {"agree": 2, "disagree": 0, "too_close_to_tell": 1}}, "rev-vdW-DF2 against r²SCAN+rVV10": {"on_each_member's_sign": {"agree": 3, "disagree": 0}, "on_each_pair's_order": {"agree": 2, "disagree": 0, "too_close_to_tell": 1}, "mean_difference": 0.0533, "mean_absolute_difference_as_percent_of_the_mean_size": 9.9, "mean_absolute_difference_in_changes_between_members_as_percent_of_their_mean_size": 12.9}, "RPBE-D3 against r²SCAN+rVV10": {"on_each_member's_sign": {"agree": 3, "disagree": 0}, "on_each_pair's_order": {"agree": 2, "disagree": 0, "too_close_to_tell": 1}, "mean_difference": 0.06, "mean_absolute_difference_as_percent_of_the_mean_size": 11.1, "mean_absolute_difference_in_changes_between_members_as_percent_of_their_mean_size": 41.9}, "HSE06-D3 against r²SCAN+rVV10": {"on_each_member's_sign": {"agree": 3, "disagree": 0}, "on_each_pair's_order": {"agree": 2, "disagree": 0, "too_close_to_tell": 1}, "mean_difference": 0.02, "mean_absolute_difference_as_percent_of_the_mean_size": 6.2, "mean_absolute_difference_in_changes_between_members_as_percent_of_their_mean_size": 29.0}, "ωB97M-V against r²SCAN+rVV10": {"on_each_member's_sign": {"agree": 3, "disagree": 0}, "on_each_pair's_order": {"agree": 2, "disagree": 0, "too_close_to_tell": 1}, "mean_difference": 0.07, "mean_absolute_difference_as_percent_of_the_mean_size": 13.0, "mean_absolute_difference_in_changes_between_members_as_percent_of_their_mean_size": 29.0}}}]}